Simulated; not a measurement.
{"material": "P-3m1 SrMg₂N₂(0001) on Fm-3m Xe(100)", "family": "junctions of semiconductors and insulators", "design": {"substrate": "Xe", "film": "SrMg2N2", "fit": 1}, "method": "One abrupt interface between two stoichiometric slabs in vacuum, at 0 K, with the film strained to the substrate. Indices are on the axes of each space group's standard setting. Each crystal was relaxed beforehand in r²SCAN+rVV10 in VASP. The learned potential PET-MAD ranked its faces and endings, and with D3 chose the arrangement, and but for magnetic metals and some other magnets set the film's thinning and inner displacements and each slab's far face, which DFT holds as they are. r²SCAN+rVV10 in our DFT code (PAW, 480 eV, dipole correction) relaxed up to 6 Å on each side of the interface, and the same atoms of each slab alone, for up to three pairs of endings. The values are those of the pair with the highest work of separation less the cost of its two cuts, which is the potential's less what the bare slabs gain in DFT. Band edges are those of the unstrained bulk crystals in HSE06, plus any spin–orbit shift from r²SCAN in VASP, lined up by the atoms' potentials in each slab's middle, and followed to the interface along any field there.", "check_against_measurements": {"summary": "The valence offsets were compared with published measurements on 103 pairs, whatever face was measured, and the conduction offsets on 40, many of them derived from measured gaps. They were 0.91 and 0.93 eV off (root mean square). Half of the valence offsets were within 0.38 eV, but 19 missed by over 1 eV, and the worst by 3.9 eV. Sorted afterwards, those with a face that is said to be made neutral by a partly filled plane, or with a warning of a field, did no better than predicting no change, and those with a gap of over 6 eV were about 1.2 eV off. The work and the dipole are unchecked. About a fifth of the library was added after this comparison: most of its magnets, ordered alloys and semimetals, every crystal of over 24 atoms, and those with Pr, Nd or a noble gas.", "properties": {"valence offset": {"bar": "missed, with a mean error in a change of 0.92 eV, against a bar of 0.35 and 1.76 for predicting no change", "least_change_taken_as_resolved": "0.95 eV"}, "conduction offset": {"bar": "missed, with a mean error in a change of 0.70 eV, against a bar of 0.35 and 1.42 for predicting no change", "least_change_taken_as_resolved": "0.95 eV"}}}, "known_limit": "Our DFT code often warns that a k-mesh, which is shifted off Γ, lacks the crystal's symmetry. For 107 bulk crystals with that warning, the HSE06 gaps were within 0.1 eV of VASP's. Its effect on the slabs is untested.", "warnings": ["Nothing tests how far the two crystals would react in time, or whether this interface could be grown. Other faces, endings or oxygen contents can give very different values."], "substrate": {"formula": "Xe", "space_group": "Fm-3m", "lattice_lengths_A": [6.121, 6.121, 6.121], "face": "(100)", "cells_in_the_ending": 1, "outer_planes_before_relaxing": "Xe, Xe at 3.1 Å", "hse06_gap_eV": 6.97, "r2scan_rvv10_gap_without_spin_orbit_coupling_eV": 6.83, "spin_orbit_coupling_included": true, "bare_ionisation_energy_eV": 7.96, "bare_electron_affinity_eV": 0.99}, "film": {"formula": "SrMg2N2", "space_group": "P-3m1", "lattice_lengths_A": [3.603, 3.603, 6.334], "face": "(0001)", "cells_in_the_ending": 1, "outer_planes_before_relaxing": "Mg, N at 0.6 Å, Sr at 2.3 Å", "on_the_relaxed_bare_face": "each element's outermost atom lies at a depth of 0.0 Å for Mg, 0.6 Å for N and 2.3 Å for Sr", "note": "The lattice lengths are the unstrained crystal's, and the bare levels the strained film's.", "hse06_gap_eV": 2.95, "r2scan_rvv10_gap_without_spin_orbit_coupling_eV": 2.42, "spin_orbit_coupling_included": true, "bare_ionisation_energy_eV": 3.94, "bare_electron_affinity_eV": 0.99}, "fit": "5 cells of SrMg₂N₂(0001) on 3 of Xe(100), with [1-100] along [001], in 56.2 Å² and 93 atoms; the film is strained by +1.9% and −1.9% in the plane and +0.1% along its normal", "values": {"valence_offset_eV": 4.39, "conduction_offset_eV": 0.36, "work_of_separation_J_per_m2": 0.15, "shortest_distance_across_A": 3.47, "interface_dipole_eV": 0.37, "alignment": "staggered (type II), with the lower conduction edge in Xe and the higher valence edge in SrMg₂N₂"}, "standard_errors": {}, "definitions": {"valence_offset_eV": "The film's valence edge less the substrate's.", "conduction_offset_eV": "The film's conduction edge less the substrate's.", "work_of_separation_J_per_m2": "The energy to part the interface into two relaxed slabs, with the film still strained.", "shortest_distance_across_A": "The shortest distance between an atom of the substrate and one of the film.", "interface_dipole_eV": "How far joining raises the film's levels against the substrate's, from where a common vacuum level puts them."}, "search": ["the learned potential PET-MAD, with D3's dispersion, relaxed 32 placings, and has a work of separation of 0.14 J/m² for this one", "SrMg₂N₂ ends, before relaxing and in one cell of its face, in Mg, N at 0.6 Å, Sr at 2.3 Å"], "other_endings": [], "bonding": "shortest distance across 3.47 Å (Mg–Xe, the film's atom first); contacts within 1.17 times their covalent radii and 0.7 Å of both atoms' shortest: none", "structure": {"cell_A": [[4.328, 4.328, 0.0], [-8.656, 4.328, 0.0], [0.0, 0.0, 50.4]], "symbols": "Xe Xe Xe Xe Xe Xe Xe Xe Xe Xe Xe Xe Xe Xe Xe Xe Xe Xe Mg N Sr N Mg Mg N Sr N Mg Mg N Sr N Mg Mg N Sr N Mg Mg N Sr N Mg Mg N Sr N Mg Mg N Sr N Mg Mg N Sr N Mg Mg N Sr N Mg Mg N Sr N Mg Mg N Sr N Mg Mg N Sr N Mg Mg N Sr N Mg Mg N Sr N Mg Mg N Sr N Mg", "substrate_atoms": 18, "positions_from_the_learned_potential_A": [[-2.19, 6.5, 7.14], [-4.34, 4.32, 10.3], [-2.16, 6.49, 13.42], [-4.33, 4.33, 16.48], [-2.17, 6.47, 19.57], [-4.39, 4.33, 22.57], [2.14, 2.17, 7.14], [4.32, 4.32, 10.3], [-6.49, 6.49, 13.42], [0.0, 0.0, 16.48], [-6.5, 6.48, 19.57], [-4.33, 8.61, 22.57], [-2.19, 2.17, 7.14], [-0.01, 4.32, 10.3], [-2.16, 2.16, 13.42], [-0.0, 4.33, 16.48], [-2.16, 2.15, 19.59], [0.01, 4.34, 22.6], [2.45, 4.19, 43.26], [-4.19, 7.94, 42.67], [-5.62, 6.51, 40.9], [2.47, 4.21, 39.11], [-4.18, 7.95, 38.56], [2.47, 4.22, 36.91], [-4.18, 7.95, 36.34], [-5.62, 6.52, 34.56], [2.47, 4.21, 32.78], [-4.18, 7.95, 32.22], [2.48, 4.22, 30.56], [-4.17, 7.96, 30.02], [-5.59, 6.54, 28.22], [2.49, 4.24, 26.47], [-4.15, 7.99, 25.86], [-4.47, 2.46, 43.26], [-2.46, 1.88, 42.67], [0.44, 4.77, 40.9], [-4.46, 2.48, 39.11], [-2.45, 1.89, 38.56], [-4.45, 2.48, 36.91], [-2.45, 1.89, 36.34], [0.44, 4.78, 34.56], [-4.46, 2.48, 32.78], [-2.45, 1.89, 32.22], [-4.45, 2.49, 30.56], [-2.44, 1.9, 30.02], [0.47, 4.81, 28.22], [-4.43, 2.51, 26.47], [-2.42, 1.93, 25.87], [-1.01, 3.32, 43.26], [1.0, 2.74, 42.67], [-0.43, 1.31, 40.9], [-0.99, 3.34, 39.11], [1.01, 2.75, 38.56], [-0.99, 3.35, 36.91], [1.02, 2.76, 36.34], [-0.42, 1.32, 34.56], [-0.99, 3.35, 32.78], [1.01, 2.75, 32.22], [-0.98, 3.36, 30.56], [1.02, 2.77, 30.02], [-0.4, 1.34, 28.22], [-0.97, 3.37, 26.48], [1.05, 2.79, 25.87], [-7.07, 5.06, 43.26], [-5.06, 4.47, 42.67], [-2.16, 7.37, 40.9], [-7.05, 5.08, 39.11], [-5.05, 4.49, 38.56], [-7.05, 5.08, 36.91], [-5.04, 4.49, 36.34], [-2.15, 7.38, 34.56], [-7.05, 5.08, 32.78], [-5.05, 4.49, 32.22], [-7.04, 5.09, 30.56], [-5.04, 4.5, 30.02], [-2.13, 7.41, 28.22], [-7.02, 5.1, 26.47], [-5.01, 4.52, 25.86], [-3.61, 5.92, 43.26], [-1.59, 5.34, 42.67], [-3.02, 3.91, 40.9], [-3.59, 5.94, 39.11], [-1.59, 5.35, 38.56], [-3.59, 5.95, 36.91], [-1.58, 5.36, 36.34], [-3.02, 3.92, 34.56], [-3.59, 5.94, 32.78], [-1.59, 5.35, 32.22], [-3.58, 5.96, 30.56], [-1.58, 5.36, 30.02], [-3.0, 3.94, 28.22], [-3.56, 5.97, 26.47], [-1.55, 5.39, 25.87]], "relaxed_positions_A": [[-2.19, 6.5, 7.14], [-4.34, 4.32, 10.3], [-2.16, 6.49, 13.42], [-4.33, 4.33, 16.48], [-2.17, 6.48, 19.52], [-4.35, 4.32, 22.5], [2.14, 2.17, 7.14], [4.32, 4.32, 10.3], [-6.49, 6.49, 13.42], [0.0, 0.0, 16.48], [-6.5, 6.48, 19.52], [-4.33, 8.63, 22.49], [-2.19, 2.17, 7.14], [-0.01, 4.32, 10.3], [-2.16, 2.16, 13.42], [0.0, 4.33, 16.48], [-2.16, 2.16, 19.53], [0.02, 4.35, 22.52], [2.45, 4.19, 43.28], [-4.19, 7.94, 42.69], [-5.62, 6.51, 40.92], [2.47, 4.21, 39.13], [-4.18, 7.95, 38.58], [2.48, 4.22, 36.92], [-4.18, 7.96, 36.36], [-5.61, 6.52, 34.58], [2.47, 4.21, 32.8], [-4.18, 7.95, 32.24], [2.48, 4.22, 30.58], [-4.17, 7.96, 30.01], [-5.59, 6.54, 28.24], [2.49, 4.24, 26.48], [-4.15, 7.98, 25.9], [-4.47, 2.46, 43.28], [-2.46, 1.88, 42.69], [0.44, 4.78, 40.92], [-4.45, 2.48, 39.13], [-2.45, 1.89, 38.58], [-4.45, 2.49, 36.92], [-2.44, 1.9, 36.36], [0.45, 4.79, 34.58], [-4.45, 2.48, 32.8], [-2.45, 1.89, 32.24], [-4.45, 2.49, 30.58], [-2.44, 1.9, 30.02], [0.46, 4.8, 28.24], [-4.43, 2.51, 26.48], [-2.42, 1.93, 25.9], [-1.01, 3.33, 43.28], [1.01, 2.74, 42.69], [-0.42, 1.32, 40.92], [-0.99, 3.35, 39.13], [1.01, 2.76, 38.58], [-0.99, 3.35, 36.92], [1.02, 2.76, 36.36], [-0.42, 1.32, 34.58], [-0.99, 3.35, 32.8], [1.01, 2.76, 32.24], [-0.98, 3.36, 30.58], [1.02, 2.77, 30.02], [-0.4, 1.34, 28.24], [-0.97, 3.37, 26.48], [1.05, 2.79, 25.9], [-7.07, 5.06, 43.28], [-5.05, 4.48, 42.69], [-2.15, 7.37, 40.92], [-7.05, 5.08, 39.13], [-5.05, 4.49, 38.58], [-7.05, 5.08, 36.92], [-5.04, 4.49, 36.36], [-2.15, 7.38, 34.58], [-7.05, 5.08, 32.8], [-5.05, 4.49, 32.24], [-7.04, 5.09, 30.58], [-5.04, 4.5, 30.01], [-2.13, 7.4, 28.24], [-7.03, 5.1, 26.48], [-5.01, 4.52, 25.9], [-3.61, 5.92, 43.28], [-1.59, 5.34, 42.69], [-3.02, 3.91, 40.92], [-3.59, 5.94, 39.13], [-1.58, 5.35, 38.58], [-3.58, 5.95, 36.92], [-1.58, 5.36, 36.36], [-3.02, 3.92, 34.58], [-3.59, 5.95, 32.8], [-1.58, 5.35, 32.24], [-3.58, 5.95, 30.58], [-1.57, 5.36, 30.02], [-3.0, 3.94, 28.24], [-3.56, 5.97, 26.48], [-1.55, 5.39, 25.9]], "largest_force_eV_per_A": 0.051}, "run_times": ["structure search with the learned potential PET-MAD and D3 (93 atoms): 143 s on 16 vCPUs (AMD EPYC).", "r²SCAN+rVV10 potentials and edges of a bulk crystal in our DFT code, 2 runs (1 to 5 atoms): 4 to 6 s each on 16 vCPUs (AMD EPYC).", "HSE06 band edges of a bulk crystal in our DFT code, 2 runs (1 to 5 atoms): 6 to 9 s each on 16 vCPUs (AMD EPYC, Intel Xeon).", "r²SCAN+rVV10 relaxation of a slab in our DFT code, 3 runs (18 to 93 atoms): 38 to 250 s each on 16 vCPUs (Intel Xeon).", "r²SCAN+rVV10 single point of a slab in our DFT code, 3 runs (18 to 93 atoms): 12 to 129 s each on 16 vCPUs (Intel Xeon)."]}